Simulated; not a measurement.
{"formula": "MgP2", "space_group": "P2_1/c", "property": "orbital make-up of the electronic states", "method": {"name": "r²SCAN, with Löwdin's projections of the states", "program": "our DFT code", "known_error": "In our tests on 61 crystals, our DFT code and VASP agreed within 0.05 eV on a centre and 1 point on a share nine times in ten, but another choice of orbitals often changes a share by 10 to 60% of itself, and typically moves a centre by 0.1 eV, or by 0.3 for an early metal's d and 0.7 for a metal's p."}, "notes": ["Our DFT code projects the states on free atoms' orbitals, made orthogonal by Löwdin's method, and our own script averages over energy, so counts and shares are approximate.", "A shell's centre is the mean energy of the middle 80% of its filled states, over all its element's atoms, and its marks are the means around their 10% and 90% points. Its count includes its share of the bonds, so a formally empty shell has one too.", "Energies are from the valence-band top, and states are counted down to −17 eV. A shell may have gaps between its marks, so its centre is a mean and needn't be a level. Weight in a distant band can pull a mark far out, and the centre too.", "The shares of the highest filled and the lowest empty state are means over any states that are degenerate with them. Those within 0.3 eV can differ, since a flatter band nearby can outweigh that state."], "caution": "Some of these results are doubtful; see the notes after them.", "values": {"filled_shells": {"P 3p": {"electrons_per_atom": 3.9, "centre_eV": -3.3, "lower_mark_eV": -7.8, "upper_mark_eV": -1.0}}, "shares_within_0.3_eV_of_the_valence_band_top_percent": {"P 3p": 90, "the rest": 10}, "shares_within_0.3_eV_of_the_conduction_band_bottom_percent": {"P 3p": 53, "the rest": 47}, "shares_of_the_highest_filled_state_percent": {"P 3p": 91, "the rest": 9}, "shares_of_the_lowest_empty_state_percent": {"P 3p": 45, "the rest": 55}}, "structure": {"cell": {"a": 9.38, "b": 7.635, "c": 7.937, "beta": 102.34}, "sites": [["Mg", "4e", 0.0742, 0.2468, 0.3912], ["Mg", "4e", 0.3897, 0.6004, 0.2243], ["P", "4e", 0.0945, 0.7368, 0.901], ["P", "4e", 0.2321, 0.5267, 0.4498], ["P", "4e", 0.2464, 0.5164, 0.9161], ["P", "4e", 0.3679, 0.5625, 0.7109]], "relaxed_in": "r²SCAN", "starting_structure": "a guess, made by putting other elements into another crystal's structure, and relaxing or resizing it with learned potentials"}, "ground_state": {"method": "r²SCAN", "program": "our DFT code", "energy_above_hull_meV_per_atom": 64, "magnetic_order": "none"}, "notes_on_the_results": {"notes": ["The rest of the states lies in shells that aren't named, such as most elements' outer s, or in no orbital, as between the atoms. At the conduction-band bottom it is so large that the named shells are a poor description. Most metals' empty p shells aren't projected on, so their neighbours' counts and shares take in part of that weight.", "The remaining notes are on the crystal's structure and ground state.", "At its size, the gap in r²SCAN is typically 20 to 40% too narrow, by our tests, and can be under half the real one."]}, "run_times": {"this_property": ["Our DFT code, r²SCAN single point with density of states (24 atoms, 48 k-points, 336-point k-mesh for the density of states): 48 s on 16 vCPUs (AMD EPYC)."]}}